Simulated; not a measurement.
{"formula": "MgAu11", "space_group": "Cmmm", "property": "plasma frequency and Fermi velocity", "method": {"name": "r²SCAN", "program": "The DFT code and BoltzTraP2 26.3.1", "known_error": "In our tests on 28 metals, its plasma frequencies missed the measured ones by 13% in the median and were mostly too high, most of all in the magnets Fe and FeSn, at 1.7 and 2.6 times the measured."}, "notes": ["BoltzTraP2 interpolated the bands from 2944 irreducible k-points. The sums over the Fermi surface are at 300 K, without spin–orbit coupling. The plasma frequency is Drude's, unscreened. All electrons are taken to have one mean free path λ, which isn't calculated. Correlations that make electrons heavier are left out."], "structure": {"cell": {"a": 4.064, "b": 12.45, "c": 8.277}, "sites": [["Mg", "2a", 0, 0, 0], ["Au", "2d", 0, 0, 0.5], ["Au", "4i", 0, 0.3369, 0], ["Au", "4j", 0, 0.3342, 0.5], ["Au", "4l", 0, 0.5, 0.2445], ["Au", "8n", 0, 0.1658, 0.248]], "relaxed_in": "r²SCAN", "starting_structure": "a guess, made by putting other elements into another crystal's structure, and relaxing or resizing it with learned potentials"}, "values": {"plasma_frequency_eV": 7.29, "rms_fermi_velocity_1e5_m_per_s": 11.3, "resistivity_times_mean_free_path_1e-16_ohm_m2": 10.9, "lowest_plasma_frequency_eV": 7.05, "highest_plasma_frequency_eV": 7.43, "resistivity_times_mean_free_path_along_best_axis_1e-16_ohm_m2": 10.6, "resistivity_times_mean_free_path_along_worst_axis_1e-16_ohm_m2": 11.5}, "ground_state": {"method": "r²SCAN", "program": "dft", "energy_above_hull_meV_per_atom": 3, "magnetic_order": "none"}, "notes_on_the_results": {"notes": ["The plasma frequency is 7.43 eV along b, 7.39 along c and 7.05 along a, with a root mean square of 7.29. On their own k-mesh, these sums have 0.28 states per eV and atom at the Fermi level.", "The resistivity times λ is 10.6 × 10⁻¹⁶ Ω m² along c, 10.6 along b and 11.5 along a, with a harmonic mean of 10.9."]}, "run_times": {"this_property": ["r²SCAN single point with band energies, 13 runs (12 atoms, 240 k-points): from 15 s (bands at 81 k-points) to 33 s (bands at 320 k-points) on 16 vCPUs (AMD EPYC), summing to 5.8 min.", "BoltzTraP2, band interpolation and Boltzmann transport, 5 runs (12 atoms): from 12 s (7 bands, 172 irreducible k-points) to 54 s (7 bands, 2,944 irreducible k-points) on 4 vCPUs (Intel Xeon), summing to 1.9 min.", "Together these used 99 vCPU-minutes."]}}